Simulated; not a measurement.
{"series": "Thermal ALD on NbSi₂(10-12) from NbBr5", "what_changes": "the co-reactant", "about": "These values are gathered from the members' own records, and the series may have further members that aren't given here. A pair of members is compared in the methods that have both. The methods disagree on it if two put it in opposite orders, each by more than any stated margin, and it's otherwise too close to tell if one is within that margin. Signs are counted likewise. A percentage is null where the mean size is within the margin. Agreement between methods doesn't show that they're right.", "quantities": [{"quantity": "the lowest temperature at which the film grows, limited or not, in K", "methods_and_checks": ["Our own mean-field simulations of thermal ALD on one face of the film, every 25 °C from 50 to 650 °C, with rate constants from plane-wave DFT: rev-vdW-DF2's structures and vibrations, and each functional's single points. Doses are 10 Pa of the precursor for 2 s and 100 Pa of each co-reactant for 10 s. optB88-vdW is close kin to rev-vdW-DF2, and RPBE has no dispersion, which can give a molecule a false barrier to landing. The model has only the film's own surface and buries free carbon only where a quantity says so, so it can miss the decomposition that ends a real window. It assumes that by-products never return, so that an uphill cycle can run, that a dose of Si or B limits itself, and that just one layer of a compound film can react in a cycle, and mixes freely. It also assumes that H and a co-reactant's own species don't crowd the precursor's, though in DFT's layers they do. Many windows rest on that, so a note gives rev-vdW-DF2's value with shared crowding where it differs. Each cycle has its own list of steps, whose choice can change a carbon-bearing precursor's growth hundreds of times, and decide whether there is any. A full layer can jam, since a step's products need their whole size in it, which can give a false lack of growth. Growth can be very sensitive to those sizes: making one residue 7% smaller cut one cycle's a hundredfold, and giving fragments that differ only in H their own sizes, in place of one, moved some onsets by over 200 K, in several functionals alike. Growth counts as the film's where it's near its composition, the precursor doesn't go on depositing with its residues, and no one foreign solid stays favoured, with over one atom a nm² of its foreign elements on the face, through all the doses (in unlimited growth, the precursor's) of the last cycle, or of most of the last ones where they swing. One usually is after some dose, so a real film may be impure. Growth doesn't count as self-limited where a longer dose of the precursor, or of a co-reactant with Al or Zn, was found to raise the deposit steeply, to several layers. All four functionals put every checked deposition from a halide, a carbonyl or RuO4 too far uphill, by about half of its enthalpy's mean size, so a lack of growth, or etching, may be false even where they agree. This model missed our pass mark against published processes (70% of each outcome right, and temperatures within 50 K, better than guessing their median and 75% in order). So did an earlier version, whose cases guided its changes. It ran at its own doses, on flat faces, and is fitted to no case, but wasn't built blind to any. Growth counted, self-limited or not, at any temperature that the paper tried, unless one foreign solid stayed favoured. The figures are rev-vdW-DF2's. Its new cases are too few for a pass. Of 6 processes that grew the metal, it grew it in 3, but all of those are just old cases with one more dose. In 6 that grew an oxide or a nitride, it grew no metal, but nothing else either. For 7 precursors, its temperatures of decomposition were a mean 219 K from the published ones (42% of the absolute temperature; +162 K with its sign), or 120 K (23%; +40 K) if their carbon can become graphite, against 85 K for guessing their median. Many of the published ones are only upper bounds, and one is disputed. On the old cases, which are no test of the changes, it grew the metal in 19 of the 24 that did (RPBE in 4, and rev-vdW-DF2 in 2 if every adsorbate crowds every other), and wrongly in 3 of the 11 that didn't. It was off by 78 K (16%; +58 K) in 18 lowest reported temperatures of growth, against 47 K for guessing, and by 267 K (50%; +255 K) in 8 of decomposition, or 126 K (24%; +37 K) with graphite, against 86 K. Temperatures outside 50 to 650 °C count as those ends, and without graphite 9 of the 15 precursors didn't decompose below 650 °C. Most of the processes that grew the metal burn the ligands of Ru, Rh or Ir, and none confirms the model's growth from a chloride, or of a silicide or an aluminide. The model also missed our pass mark on published processes for Co, Cu, Ni, Pt, W and four nitrides, with no silicide or aluminide among them. They were listed beforehand, but the model was then changed after runs on closely related cycles, and a few weren't calculated. In rev-vdW-DF2 it grew the metal in 13 of 15 that did (7 if every adsorbate crowds every other, and 4 in RPBE), though two of those were only a Cu precursor's own decomposition. The count stayed at 13 until more of nitrogen's steps were added, which made it 14, but that came after these results had been seen, so the gain is no test. It grew the metal in just 2 of 12 more that had been set aside as poorer tests. It grew a conducting nitride in 2 of 10 that did, and only from 450 °C. Of 28 that gave an oxide, another nitride or nothing, it wrongly grew the conductor in 11 (4 with that crowding), and nothing in 14. With O₂ or O₃ as the only co-reactant, all 12 processes of Co, Cu, Ni and W really gave oxides, but it gave the metal in 7. It was off by a mean 122 K (23% of the absolute temperature; +89 K with its sign) in 11 lowest reported temperatures of growth, most of all on the nitrides, against 79 K for guessing their median. In 11 temperatures of decomposition, many only bounds and none on Cu or Ni, it was off by 264 K (51%; +264 K), or 135 K (26%; +84 K) with graphite, against 66 K. Those figures count as 650 °C the 2 that didn't grow below that, and the 7 that didn't decompose (1 with graphite)."], "members": [{"member": "Si2Cl6 and then H2", "note": "None up to 923 K in rev-vdW-DF2, r²SCAN+rVV10, optB88-vdW and RPBE. NbBr4 leaves as fast as its vapour pressure in the model allows at 50 °C in rev-vdW-DF2; 50 °C in r²SCAN+rVV10; 100 to 125 °C in optB88-vdW. That rate is an upper bound, and the pressure can be several powers of ten off, so any etching, onset or end of growth there is unsure. In rev-vdW-DF2 at 200 to 400 °C a dose converts or removes nearly all of the main solid in the one layer within reach, so with a deeper reach it might go on. Near or below the simulated amounts of Br*, DFT's layers rebuild the face or react, so their saturation is unsure, and a real face may go on reacting."}, {"member": "Si2H6", "note": "None up to 923 K in rev-vdW-DF2, r²SCAN+rVV10, optB88-vdW and RPBE. NbBr4 leaves as fast as its vapour pressure in the model allows at 50 to 75 °C in rev-vdW-DF2; 50 to 75 °C in r²SCAN+rVV10; 100 to 150 °C in optB88-vdW. That rate is an upper bound, and the pressure can be several powers of ten off, so any etching, onset or end of growth there is unsure. At 100 °C in RPBE the cycles don't settle, but swing, and their mean is given. Such swings need the model's uniform layer, and may not be real. In rev-vdW-DF2 at 175 to 400 °C a dose converts or removes nearly all of the main solid in the one layer within reach, so with a deeper reach it might go on. Near or below the simulated amounts of Br* and Si*, DFT's layers rebuild the face or react, so their saturation is unsure, and a real face may go on reacting."}, {"member": "Si3H8", "note": "None up to 923 K in rev-vdW-DF2, r²SCAN+rVV10, optB88-vdW and RPBE. NbBr4 leaves as fast as its vapour pressure in the model allows at 50 to 75 °C in rev-vdW-DF2; 50 to 75 °C in r²SCAN+rVV10; 100 to 150 °C in optB88-vdW. That rate is an upper bound, and the pressure can be several powers of ten off, so any etching, onset or end of growth there is unsure. At 100 to 125 °C in optB88-vdW the cycles don't settle, but swing, and their mean is given. Such swings need the model's uniform layer, and may not be real. Whether the film grows up to 400 °C in rev-vdW-DF2 is reversed if a metal atom can join or leave the film with one halogen, as at a kink. In rev-vdW-DF2 at 175 to 400 °C a dose converts or removes nearly all of the main solid in the one layer within reach, so with a deeper reach it might go on. Near or below the simulated amounts of Br* and Si*, DFT's layers rebuild the face or react, so their saturation is unsure, and a real face may go on reacting."}, {"member": "SiCl4 and then H2", "note": "None up to 923 K in rev-vdW-DF2, r²SCAN+rVV10, optB88-vdW and RPBE. NbBr4 leaves as fast as its vapour pressure in the model allows at 50 °C in rev-vdW-DF2; 50 °C in r²SCAN+rVV10; 100 to 125 °C in optB88-vdW. That rate is an upper bound, and the pressure can be several powers of ten off, so any etching, onset or end of growth there is unsure. In rev-vdW-DF2 at 200 to 400 °C a dose converts or removes nearly all of the main solid in the one layer within reach, so with a deeper reach it might go on. Near or below the simulated amounts of Br*, DFT's layers rebuild the face or react, so their saturation is unsure, and a real face may go on reacting."}, {"member": "SiH2Cl2", "note": "None up to 923 K in rev-vdW-DF2, r²SCAN+rVV10, optB88-vdW and RPBE. NbBr4 leaves as fast as its vapour pressure in the model allows at 50 °C in rev-vdW-DF2; 50 °C in r²SCAN+rVV10; 100 °C in optB88-vdW. That rate is an upper bound, and the pressure can be several powers of ten off, so any etching, onset or end of growth there is unsure. In rev-vdW-DF2 at 175 to 400 °C a dose converts or removes nearly all of the main solid in the one layer within reach, so with a deeper reach it might go on. Near or below the simulated amounts of Br* and Cl*, DFT's layers rebuild the face or react, so their saturation is unsure, and a real face may go on reacting."}, {"member": "SiH2I2", "note": "None up to 923 K in rev-vdW-DF2, r²SCAN+rVV10, optB88-vdW and RPBE. NbBr4 leaves as fast as its vapour pressure in the model allows at 50 °C in rev-vdW-DF2; 50 °C in r²SCAN+rVV10; 100 to 125 °C in optB88-vdW. That rate is an upper bound, and the pressure can be several powers of ten off, so any etching, onset or end of growth there is unsure. In rev-vdW-DF2 at 175 to 400 °C a dose converts or removes nearly all of the main solid in the one layer within reach, so with a deeper reach it might go on. Near or below the simulated amounts of Br*, I* and Si*, DFT's layers rebuild the face or react, so their saturation is unsure, and a real face may go on reacting."}, {"member": "SiH3CH3", "note": "None up to 923 K in rev-vdW-DF2, r²SCAN+rVV10, optB88-vdW and RPBE. NbBr4 leaves as fast as its vapour pressure in the model allows at 50 to 75 °C in rev-vdW-DF2; 50 to 75 °C in r²SCAN+rVV10; 100 to 150 °C in optB88-vdW. That rate is an upper bound, and the pressure can be several powers of ten off, so any etching, onset or end of growth there is unsure. In rev-vdW-DF2 at 200 to 400 °C a dose converts or removes nearly all of the main solid in the one layer within reach, so with a deeper reach it might go on. Near or below the simulated amounts of Br* and Si*, DFT's layers rebuild the face or react, so their saturation is unsure, and a real face may go on reacting."}, {"member": "SiH3Cl", "note": "None up to 923 K in rev-vdW-DF2, r²SCAN+rVV10 and RPBE. NbBr4 leaves as fast as its vapour pressure in the model allows at 50 to 75 °C in rev-vdW-DF2; 50 °C in r²SCAN+rVV10; 100 to 150 °C in optB88-vdW. That rate is an upper bound, and the pressure can be several powers of ten off, so any etching, onset or end of growth there is unsure. In rev-vdW-DF2 at 175 to 400 °C a dose converts or removes nearly all of the main solid in the one layer within reach, so with a deeper reach it might go on. Near or below the simulated amounts of Br*, Cl*, H* and Si*, DFT's layers rebuild the face or react, so their saturation is unsure, and a real face may go on reacting.", "optB88-vdW": 373.0}, {"member": "SiH3N(CH3)2", "note": "None up to 923 K in rev-vdW-DF2, r²SCAN+rVV10, optB88-vdW and RPBE. NbBr4 leaves as fast as its vapour pressure in the model allows at 50 °C in rev-vdW-DF2; 50 °C in r²SCAN+rVV10; 100 °C in optB88-vdW. That rate is an upper bound, and the pressure can be several powers of ten off, so any etching, onset or end of growth there is unsure. In rev-vdW-DF2 at 175 and 225 to 400 °C a dose converts or removes nearly all of the main solid in the one layer within reach, so with a deeper reach it might go on. Near or below the simulated amounts of Br*, NH*, N* and Si*, DFT's layers rebuild the face or react, so their saturation is unsure, and a real face may go on reacting."}, {"member": "SiH4", "note": "None up to 923 K in r²SCAN+rVV10 and RPBE. With shared crowding, none. NbBr4 leaves as fast as its vapour pressure in the model allows at 50 to 100 °C in rev-vdW-DF2; 50 to 75 °C in r²SCAN+rVV10; 100 to 150 °C in optB88-vdW. That rate is an upper bound, and the pressure can be several powers of ten off, so any etching, onset or end of growth there is unsure. Whether the film grows up to 400 °C in rev-vdW-DF2 is reversed if a metal atom can join or leave the film with one halogen, as at a kink. In rev-vdW-DF2 at 175 to 400 °C a dose converts or removes nearly all of the main solid in the one layer within reach, so with a deeper reach it might go on. Near or below the simulated amounts of Br* and Si*, DFT's layers rebuild the face or react, so their saturation is unsure, and a real face may go on reacting.", "rev-vdW-DF2": 348.0, "optB88-vdW": 348.0}, {"member": "SiH4 and then H2", "note": "None up to 923 K in r²SCAN+rVV10 and RPBE. With shared crowding, none. NbBr4 leaves as fast as its vapour pressure in the model allows at 50 to 100 °C in rev-vdW-DF2; 50 to 75 °C in r²SCAN+rVV10; 100 to 150 °C in optB88-vdW. That rate is an upper bound, and the pressure can be several powers of ten off, so any etching, onset or end of growth there is unsure. Whether the film grows up to 400 °C in rev-vdW-DF2 is reversed if a metal atom can join or leave the film with one halogen, as at a kink. In rev-vdW-DF2 at 175 to 400 °C a dose converts or removes nearly all of the main solid in the one layer within reach, so with a deeper reach it might go on. Near or below the simulated amounts of Br* and Si*, DFT's layers rebuild the face or react, so their saturation is unsure, and a real face may go on reacting.", "rev-vdW-DF2": 348.0, "optB88-vdW": 348.0}, {"member": "SiHCl3 and then H2", "note": "None up to 923 K in rev-vdW-DF2, r²SCAN+rVV10, optB88-vdW and RPBE. NbBr4 leaves as fast as its vapour pressure in the model allows at 50 °C in rev-vdW-DF2; 50 °C in r²SCAN+rVV10; 100 °C in optB88-vdW. That rate is an upper bound, and the pressure can be several powers of ten off, so any etching, onset or end of growth there is unsure. In rev-vdW-DF2 at 200 to 400 °C a dose converts or removes nearly all of the main solid in the one layer within reach, so with a deeper reach it might go on. Near or below the simulated amounts of Br* and Cl*, DFT's layers rebuild the face or react, so their saturation is unsure, and a real face may go on reacting."}], "agreement": {"margin": 25.0, "rev-vdW-DF2 against optB88-vdW": {"on_each_member's_sign": {"agree": 2, "disagree": 0}, "on_each_pair's_order": {"agree": 0, "disagree": 0, "too_close_to_tell": 1}, "mean_difference": 0.0, "mean_absolute_difference_as_percent_of_the_mean_size": 0.0, "mean_absolute_difference_in_changes_between_members_as_percent_of_their_mean_size": null}}}, {"quantity": "the width of the film's window of self-limited growth up to 400 °C, in K (25 for each temperature in it)", "methods_and_checks": ["Our own mean-field simulations of thermal ALD on one face of the film, every 25 °C from 50 to 650 °C, with rate constants from plane-wave DFT: rev-vdW-DF2's structures and vibrations, and each functional's single points. Doses are 10 Pa of the precursor for 2 s and 100 Pa of each co-reactant for 10 s. optB88-vdW is close kin to rev-vdW-DF2, and RPBE has no dispersion, which can give a molecule a false barrier to landing. The model has only the film's own surface and buries free carbon only where a quantity says so, so it can miss the decomposition that ends a real window. It assumes that by-products never return, so that an uphill cycle can run, that a dose of Si or B limits itself, and that just one layer of a compound film can react in a cycle, and mixes freely. It also assumes that H and a co-reactant's own species don't crowd the precursor's, though in DFT's layers they do. Many windows rest on that, so a note gives rev-vdW-DF2's value with shared crowding where it differs. Each cycle has its own list of steps, whose choice can change a carbon-bearing precursor's growth hundreds of times, and decide whether there is any. A full layer can jam, since a step's products need their whole size in it, which can give a false lack of growth. Growth can be very sensitive to those sizes: making one residue 7% smaller cut one cycle's a hundredfold, and giving fragments that differ only in H their own sizes, in place of one, moved some onsets by over 200 K, in several functionals alike. Growth counts as the film's where it's near its composition, the precursor doesn't go on depositing with its residues, and no one foreign solid stays favoured, with over one atom a nm² of its foreign elements on the face, through all the doses (in unlimited growth, the precursor's) of the last cycle, or of most of the last ones where they swing. One usually is after some dose, so a real film may be impure. Growth doesn't count as self-limited where a longer dose of the precursor, or of a co-reactant with Al or Zn, was found to raise the deposit steeply, to several layers. All four functionals put every checked deposition from a halide, a carbonyl or RuO4 too far uphill, by about half of its enthalpy's mean size, so a lack of growth, or etching, may be false even where they agree. This model missed our pass mark against published processes (70% of each outcome right, and temperatures within 50 K, better than guessing their median and 75% in order). So did an earlier version, whose cases guided its changes. It ran at its own doses, on flat faces, and is fitted to no case, but wasn't built blind to any. Growth counted, self-limited or not, at any temperature that the paper tried, unless one foreign solid stayed favoured. The figures are rev-vdW-DF2's. Its new cases are too few for a pass. Of 6 processes that grew the metal, it grew it in 3, but all of those are just old cases with one more dose. In 6 that grew an oxide or a nitride, it grew no metal, but nothing else either. For 7 precursors, its temperatures of decomposition were a mean 219 K from the published ones (42% of the absolute temperature; +162 K with its sign), or 120 K (23%; +40 K) if their carbon can become graphite, against 85 K for guessing their median. Many of the published ones are only upper bounds, and one is disputed. On the old cases, which are no test of the changes, it grew the metal in 19 of the 24 that did (RPBE in 4, and rev-vdW-DF2 in 2 if every adsorbate crowds every other), and wrongly in 3 of the 11 that didn't. It was off by 78 K (16%; +58 K) in 18 lowest reported temperatures of growth, against 47 K for guessing, and by 267 K (50%; +255 K) in 8 of decomposition, or 126 K (24%; +37 K) with graphite, against 86 K. Temperatures outside 50 to 650 °C count as those ends, and without graphite 9 of the 15 precursors didn't decompose below 650 °C. Most of the processes that grew the metal burn the ligands of Ru, Rh or Ir, and none confirms the model's growth from a chloride, or of a silicide or an aluminide. The model also missed our pass mark on published processes for Co, Cu, Ni, Pt, W and four nitrides, with no silicide or aluminide among them. They were listed beforehand, but the model was then changed after runs on closely related cycles, and a few weren't calculated. In rev-vdW-DF2 it grew the metal in 13 of 15 that did (7 if every adsorbate crowds every other, and 4 in RPBE), though two of those were only a Cu precursor's own decomposition. The count stayed at 13 until more of nitrogen's steps were added, which made it 14, but that came after these results had been seen, so the gain is no test. It grew the metal in just 2 of 12 more that had been set aside as poorer tests. It grew a conducting nitride in 2 of 10 that did, and only from 450 °C. Of 28 that gave an oxide, another nitride or nothing, it wrongly grew the conductor in 11 (4 with that crowding), and nothing in 14. With O₂ or O₃ as the only co-reactant, all 12 processes of Co, Cu, Ni and W really gave oxides, but it gave the metal in 7. It was off by a mean 122 K (23% of the absolute temperature; +89 K with its sign) in 11 lowest reported temperatures of growth, most of all on the nitrides, against 79 K for guessing their median. In 11 temperatures of decomposition, many only bounds and none on Cu or Ni, it was off by 264 K (51%; +264 K), or 135 K (26%; +84 K) with graphite, against 66 K. Those figures count as 650 °C the 2 that didn't grow below that, and the 7 that didn't decompose (1 with graphite)."], "members": [{"member": "Si2Cl6 and then H2", "note": "NbBr4 leaves as fast as its vapour pressure in the model allows at 50 °C in rev-vdW-DF2; 50 °C in r²SCAN+rVV10; 100 to 125 °C in optB88-vdW. That rate is an upper bound, and the pressure can be several powers of ten off, so any etching, onset or end of growth there is unsure. In rev-vdW-DF2 at 200 to 400 °C a dose converts or removes nearly all of the main solid in the one layer within reach, so with a deeper reach it might go on. Near or below the simulated amounts of Br*, DFT's layers rebuild the face or react, so their saturation is unsure, and a real face may go on reacting.", "rev-vdW-DF2": 0.0, "r²SCAN+rVV10": 0.0, "optB88-vdW": 0.0, "RPBE": 0.0}, {"member": "Si2H6", "note": "NbBr4 leaves as fast as its vapour pressure in the model allows at 50 to 75 °C in rev-vdW-DF2; 50 to 75 °C in r²SCAN+rVV10; 100 to 150 °C in optB88-vdW. That rate is an upper bound, and the pressure can be several powers of ten off, so any etching, onset or end of growth there is unsure. At 100 °C in RPBE the cycles don't settle, but swing, and their mean is given. Such swings need the model's uniform layer, and may not be real. In rev-vdW-DF2 at 175 to 400 °C a dose converts or removes nearly all of the main solid in the one layer within reach, so with a deeper reach it might go on. Near or below the simulated amounts of Br* and Si*, DFT's layers rebuild the face or react, so their saturation is unsure, and a real face may go on reacting.", "rev-vdW-DF2": 0.0, "r²SCAN+rVV10": 0.0, "optB88-vdW": 0.0, "RPBE": 0.0}, {"member": "Si3H8", "note": "NbBr4 leaves as fast as its vapour pressure in the model allows at 50 to 75 °C in rev-vdW-DF2; 50 to 75 °C in r²SCAN+rVV10; 100 to 150 °C in optB88-vdW. That rate is an upper bound, and the pressure can be several powers of ten off, so any etching, onset or end of growth there is unsure. At 100 to 125 °C in optB88-vdW the cycles don't settle, but swing, and their mean is given. Such swings need the model's uniform layer, and may not be real. Whether the film grows up to 400 °C in rev-vdW-DF2 is reversed if a metal atom can join or leave the film with one halogen, as at a kink. In rev-vdW-DF2 at 175 to 400 °C a dose converts or removes nearly all of the main solid in the one layer within reach, so with a deeper reach it might go on. Near or below the simulated amounts of Br* and Si*, DFT's layers rebuild the face or react, so their saturation is unsure, and a real face may go on reacting.", "rev-vdW-DF2": 0.0, "r²SCAN+rVV10": 0.0, "optB88-vdW": 0.0, "RPBE": 0.0}, {"member": "SiCl4 and then H2", "note": "NbBr4 leaves as fast as its vapour pressure in the model allows at 50 °C in rev-vdW-DF2; 50 °C in r²SCAN+rVV10; 100 to 125 °C in optB88-vdW. That rate is an upper bound, and the pressure can be several powers of ten off, so any etching, onset or end of growth there is unsure. In rev-vdW-DF2 at 200 to 400 °C a dose converts or removes nearly all of the main solid in the one layer within reach, so with a deeper reach it might go on. Near or below the simulated amounts of Br*, DFT's layers rebuild the face or react, so their saturation is unsure, and a real face may go on reacting.", "rev-vdW-DF2": 0.0, "r²SCAN+rVV10": 0.0, "optB88-vdW": 0.0, "RPBE": 0.0}, {"member": "SiH2Cl2", "note": "NbBr4 leaves as fast as its vapour pressure in the model allows at 50 °C in rev-vdW-DF2; 50 °C in r²SCAN+rVV10; 100 °C in optB88-vdW. That rate is an upper bound, and the pressure can be several powers of ten off, so any etching, onset or end of growth there is unsure. In rev-vdW-DF2 at 175 to 400 °C a dose converts or removes nearly all of the main solid in the one layer within reach, so with a deeper reach it might go on. Near or below the simulated amounts of Br* and Cl*, DFT's layers rebuild the face or react, so their saturation is unsure, and a real face may go on reacting.", "rev-vdW-DF2": 0.0, "r²SCAN+rVV10": 0.0, "optB88-vdW": 0.0, "RPBE": 0.0}, {"member": "SiH2I2", "note": "NbBr4 leaves as fast as its vapour pressure in the model allows at 50 °C in rev-vdW-DF2; 50 °C in r²SCAN+rVV10; 100 to 125 °C in optB88-vdW. That rate is an upper bound, and the pressure can be several powers of ten off, so any etching, onset or end of growth there is unsure. In rev-vdW-DF2 at 175 to 400 °C a dose converts or removes nearly all of the main solid in the one layer within reach, so with a deeper reach it might go on. Near or below the simulated amounts of Br*, I* and Si*, DFT's layers rebuild the face or react, so their saturation is unsure, and a real face may go on reacting.", "rev-vdW-DF2": 0.0, "r²SCAN+rVV10": 0.0, "optB88-vdW": 0.0, "RPBE": 0.0}, {"member": "SiH3CH3", "note": "NbBr4 leaves as fast as its vapour pressure in the model allows at 50 to 75 °C in rev-vdW-DF2; 50 to 75 °C in r²SCAN+rVV10; 100 to 150 °C in optB88-vdW. That rate is an upper bound, and the pressure can be several powers of ten off, so any etching, onset or end of growth there is unsure. In rev-vdW-DF2 at 200 to 400 °C a dose converts or removes nearly all of the main solid in the one layer within reach, so with a deeper reach it might go on. Near or below the simulated amounts of Br* and Si*, DFT's layers rebuild the face or react, so their saturation is unsure, and a real face may go on reacting.", "rev-vdW-DF2": 0.0, "r²SCAN+rVV10": 0.0, "optB88-vdW": 0.0, "RPBE": 0.0}, {"member": "SiH3Cl", "note": "NbBr4 leaves as fast as its vapour pressure in the model allows at 50 to 75 °C in rev-vdW-DF2; 50 °C in r²SCAN+rVV10; 100 to 150 °C in optB88-vdW. That rate is an upper bound, and the pressure can be several powers of ten off, so any etching, onset or end of growth there is unsure. In rev-vdW-DF2 at 175 to 400 °C a dose converts or removes nearly all of the main solid in the one layer within reach, so with a deeper reach it might go on. Near or below the simulated amounts of Br*, Cl*, H* and Si*, DFT's layers rebuild the face or react, so their saturation is unsure, and a real face may go on reacting.", "rev-vdW-DF2": 0.0, "r²SCAN+rVV10": 0.0, "RPBE": 0.0}, {"member": "SiH3N(CH3)2", "note": "NbBr4 leaves as fast as its vapour pressure in the model allows at 50 °C in rev-vdW-DF2; 50 °C in r²SCAN+rVV10; 100 °C in optB88-vdW. That rate is an upper bound, and the pressure can be several powers of ten off, so any etching, onset or end of growth there is unsure. In rev-vdW-DF2 at 175 and 225 to 400 °C a dose converts or removes nearly all of the main solid in the one layer within reach, so with a deeper reach it might go on. Near or below the simulated amounts of Br*, NH*, N* and Si*, DFT's layers rebuild the face or react, so their saturation is unsure, and a real face may go on reacting.", "rev-vdW-DF2": 0.0, "r²SCAN+rVV10": 0.0, "optB88-vdW": 0.0, "RPBE": 0.0}, {"member": "SiH4", "note": "With shared crowding, 0 K. NbBr4 leaves as fast as its vapour pressure in the model allows at 50 to 100 °C in rev-vdW-DF2; 50 to 75 °C in r²SCAN+rVV10; 100 to 150 °C in optB88-vdW. That rate is an upper bound, and the pressure can be several powers of ten off, so any etching, onset or end of growth there is unsure. Whether the film grows up to 400 °C in rev-vdW-DF2 is reversed if a metal atom can join or leave the film with one halogen, as at a kink. In rev-vdW-DF2 at 175 to 400 °C a dose converts or removes nearly all of the main solid in the one layer within reach, so with a deeper reach it might go on. Near or below the simulated amounts of Br* and Si*, DFT's layers rebuild the face or react, so their saturation is unsure, and a real face may go on reacting.", "rev-vdW-DF2": 25.0, "r²SCAN+rVV10": 0.0, "RPBE": 0.0}, {"member": "SiH4 and then H2", "note": "With shared crowding, 0 K. NbBr4 leaves as fast as its vapour pressure in the model allows at 50 to 100 °C in rev-vdW-DF2; 50 to 75 °C in r²SCAN+rVV10; 100 to 150 °C in optB88-vdW. That rate is an upper bound, and the pressure can be several powers of ten off, so any etching, onset or end of growth there is unsure. Whether the film grows up to 400 °C in rev-vdW-DF2 is reversed if a metal atom can join or leave the film with one halogen, as at a kink. In rev-vdW-DF2 at 175 to 400 °C a dose converts or removes nearly all of the main solid in the one layer within reach, so with a deeper reach it might go on. Near or below the simulated amounts of Br* and Si*, DFT's layers rebuild the face or react, so their saturation is unsure, and a real face may go on reacting.", "rev-vdW-DF2": 25.0, "r²SCAN+rVV10": 0.0, "RPBE": 0.0}, {"member": "SiHCl3 and then H2", "note": "NbBr4 leaves as fast as its vapour pressure in the model allows at 50 °C in rev-vdW-DF2; 50 °C in r²SCAN+rVV10; 100 °C in optB88-vdW. That rate is an upper bound, and the pressure can be several powers of ten off, so any etching, onset or end of growth there is unsure. In rev-vdW-DF2 at 200 to 400 °C a dose converts or removes nearly all of the main solid in the one layer within reach, so with a deeper reach it might go on. Near or below the simulated amounts of Br* and Cl*, DFT's layers rebuild the face or react, so their saturation is unsure, and a real face may go on reacting.", "rev-vdW-DF2": 0.0, "r²SCAN+rVV10": 0.0, "optB88-vdW": 0.0, "RPBE": 0.0}]}]}